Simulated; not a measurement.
{"property": "nucleation of a metal on a surface: a small cluster, flat against heaped", "metal": "Sn", "atoms": 5, "substrate": "monolayer MoS₂", "series": ["Sn clusters on monolayer MoS₂, by the number of atoms", "Clusters of 5 atoms on monolayer MoS₂, by the metal", "Clusters of 5 Sn atoms, by the substrate"], "slab": "It's one free-standing layer. Its cell has 48 atoms.", "method": "Plane-wave PAW DFT in our DFT code, with a dipole correction, a 2×2 k-mesh and 0.03 eV of Gaussian smearing, from which the energies are extrapolated to none. r²SCAN+rVV10 (cutoff 450 eV) chose the structures. PBEsol (420 eV) and rev-vdW-DF2 (420 eV) relaxed those again wherever they give a value, with no wider search. Each of these has its own lattice constant. In our DFT code each final energy had a search for lower electronic states with collinear spins, which doesn't try every magnetic order. There is no spin–orbit, zero-point or thermal term, and no vibrations were calculated. The free atom is in each method's lowest state, which needn't be the real atom's.", "search": "The learned potentials PET-MAD-S v1.6.0 and PET-OMat-S v1.0.0 (with D3) and a third one relaxed 470 random, grown and altered starts, and any that split or came within 4.3 Å of its periodic image was dropped. r²SCAN+rVV10 at 450 eV on a 1×1 k-mesh shifted off Γ began to relax 21 of their low structures, and went on with 8, of which 4 had the full settings. A potential also chose some of the relaxations' steps, but every structure here ends on DFT's own forces (at most 0.06 eV/Å, or 0.08 in the other relaxed methods).", "definitions": "A cluster is heaped if an atom sits on top of others, or stands over 1.2 Å above one and clearly further from the slab, so an upright one counts. Any other is called flat, and can be tilted, puckered or even three-dimensional. Either may be a saddle. One under which a bond of the slab has parted counts apart, as reacted. Reactions, alloying and defects weren't searched for. But for their difference, the energies are of the lower of flat and heaped, and a positive binding is a gain.", "known_errors": "This method missed our own marks against measurements. In r²SCAN+rVV10, dimers' binding on metals had a median error of 47% (0.09 eV; always guessing the measured median gives 34%), too strong in 6 of 14, with the right sign in 10 of 11 changes over 0.1 eV. Lone atoms' binding, nearly all on metals, had a median error of 26% (0.53 eV; always guessing the measured median gives 15%), too strong in 21 of 26, with the right sign in 48 of 62 changes over 0.1 eV. Whether the flat cluster of six is the lower gave the observed wetting in 50 of 59 pairs, and wrongly said 'wets' in 9 and 'does not wet' in 0, while guessing that metals alone are wetted gets 50. No nitride, silica or passivated face was among these. A search of twice the effort from another seed, on 25 random pairs of this sort, ended over 0.1 eV lower for 8 of 129 structures and as much higher for 1 (by at most 1.2 eV, or 11% of that one's binding against free atoms). It found 6 forms that the first hadn't, and missed 3. With a denser mesh (and a metal one layer thicker) or a wider sheet, the binding per atom of 12 clusters of four against free atoms moved by at most 0.09 eV (2%). Heaped less flat moved by at most 0.11 eV (10% of its mean size), but for one case whose new search missed the lowest heap, by 2.0 eV.", "doubts": ["Some of these results are doubtful; see the notes after them."], "energies_eV": {"heaped less flat, for the whole cluster (positive if flat is lower)": {"r²SCAN+rVV10": -0.66, "PBEsol": -0.68, "rev-vdW-DF2": -0.55}, "binding per atom, against lone adatoms": {"r²SCAN+rVV10": 1.47, "PBEsol": 1.62, "rev-vdW-DF2": 1.44}, "binding of the last atom, against a lone adatom": {"r²SCAN+rVV10": 2.0, "PBEsol": 2.24, "rev-vdW-DF2": 1.88}, "binding per atom, against free atoms": {"r²SCAN+rVV10": 2.65, "PBEsol": 2.82, "rev-vdW-DF2": 2.65}, "binding against two clusters, of 3 and 2 atoms": {"r²SCAN+rVV10": 2.41, "PBEsol": 2.43, "rev-vdW-DF2": 2.15}}, "agreement_on_the_sign": {"heaped less flat, for the whole cluster (positive if flat is lower)": "all 3 methods agree", "binding per atom, against lone adatoms": "all 3 methods agree"}, "structures_in_r²SCAN+rVV10": {"surface_cell_ang": [[12.69, 0.0], [6.34, 10.99]], "flat": {"shape": "planar", "raised_atoms": 0, "distances_between_neighbours_ang": [2.89, 2.89, 3.02, 3.02, 3.04, 3.05, 3.06], "each_atom's_nearest_in_the_slab_ang": ["S 3.09", "S 2.71", "S 2.77", "S 2.80", "S 2.71"], "heights_over_the_clean_slab's_highest_atom_but_H_ang": [3.03, 2.7, 2.75, 2.78, 2.7], "largest_move_of_a_slab_atom_but_H_ang": 0.05, "bader_charge_e": 0.79, "atoms'_Hirshfeld_moments_muB": [0.0, 0.0, 0.0, 0.0, 0.0], "moment_of_the_cell_muB": 0.0, "highest_filled_and_lowest_empty_level_on_the_mesh_from_the_vacuum_eV": [-4.5, -4.16], "binding_within_the_cluster_lifted_off_and_frozen_eV": 11.14, "binding_of_that_frozen_cluster_to_the_slab_eV": 1.47, "distance_to_its_periodic_image_ang": 6.9, "atoms_from_its_middle_ang": ["Sn 0.88 -0.50 0.24", "Sn -0.46 -3.04 -0.09", "Sn -0.64 2.12 -0.05", "Sn -2.15 -0.54 -0.01", "Sn 2.37 1.96 -0.09"], "nearest_slab_atoms_ang": ["S -0.56 -3.33 -2.78", "S 2.60 2.14 -2.78", "S -0.55 2.15 -2.82", "S -2.14 -0.60 -2.82", "S 1.03 -0.60 -2.84"]}, "heaped": {"shape": "three-dimensional", "raised_atoms": 1, "distances_between_neighbours_ang": [2.83, 2.84, 2.84, 2.85, 2.85, 2.85, 3.43], "each_atom's_nearest_in_the_slab_ang": ["S 2.86", "S 4.00", "S 2.85", "S 6.35", "S 4.05"], "heights_over_the_clean_slab's_highest_atom_but_H_ang": [2.81, 3.84, 2.8, 6.14, 3.92], "largest_move_of_a_slab_atom_but_H_ang": 0.02, "bader_charge_e": 0.32, "atoms'_Hirshfeld_moments_muB": [0.0, 0.0, 0.0, 0.0, 0.0], "moment_of_the_cell_muB": 0.0, "highest_filled_and_lowest_empty_level_on_the_mesh_from_the_vacuum_eV": [-5.19, -4.15], "binding_within_the_cluster_lifted_off_and_frozen_eV": 12.3, "binding_of_that_frozen_cluster_to_the_slab_eV": 0.97, "distance_to_its_periodic_image_ang": 8.7, "atoms_from_its_middle_ang": ["Sn -1.01 1.73 -1.09", "Sn 1.49 0.85 -0.06", "Sn 0.96 -1.75 -1.10", "Sn 0.04 0.02 2.24", "Sn -1.49 -0.84 0.02"], "nearest_slab_atoms_ang": ["S 0.82 -1.34 -3.92", "S -0.75 1.39 -3.92"]}}, "lone_adatom": {"binding_against_the_free_atom_eV": {"r²SCAN+rVV10": 1.19, "PBEsol": 1.2, "rev-vdW-DF2": 1.21}, "in_r²SCAN+rVV10": {"each_atom's_nearest_in_the_slab_ang": ["S 2.52"], "heights_over_the_clean_slab's_highest_atom_but_H_ang": [2.5], "largest_move_of_a_slab_atom_but_H_ang": 0.03, "bader_charge_e": 0.36, "atoms'_Hirshfeld_moments_muB": [1.3], "moment_of_the_cell_muB": 2.0, "highest_filled_and_lowest_empty_level_on_the_mesh_from_the_vacuum_eV": [-4.71, -3.98]}}, "free_atom's_unpaired_electrons": {"r²SCAN+rVV10": 2.0, "PBEsol": 2.0, "rev-vdW-DF2": 2.0, "HSE06+D3(BJ)": 2.0, "r²SCAN+rVV10 in VASP": 2.0}, "clean_slab_in_r²SCAN+rVV10": {"band_edges_from_the_vacuum_on_a_3x3_mesh_through_Gamma_eV": [-6.16, -4.39]}, "other_runs": "Those of the lone adatom, the clean slab and the other references are in this pair's record of two atoms, and each smaller cluster's in its own.", "notes_on_the_results": {"doubts": ["The program questioned the state or energy of the free atom in PBEsol (fractionally_occupied_shell) and the free atom in rev-vdW-DF2 (fractionally_occupied_shell)."]}, "run_times": ["relaxations with a learned potential, and not DFT, 5 runs (53 atoms): 1 to 12 s each on one shared H100.", "search for a cluster's structures on the learned potential PET-MAD-S v1.6.0 (53 atoms): 299 s on 8 vCPUs (AMD EPYC).", "search for a cluster's structures on the learned potential PET-OMat-S v1.0.0 (53 atoms): 279 s on 8 vCPUs (AMD EPYC).", "r²SCAN+rVV10 points of a first look at a cluster, in our DFT code, 10 runs (53 atoms): 100 to 250 s each on 8 vCPUs (AMD EPYC 9755, Intel Xeon).", "r²SCAN+rVV10 points of a first look at a cluster (first steps chosen on PET-OMat-S v1.0.0, corrected to them), in our DFT code, 7 runs (53 atoms): 128 to 267 s each on 8 vCPUs (AMD EPYC 9755, Intel Xeon).", "r²SCAN+rVV10 points of a first look at a cluster (first steps chosen on PET-MAD-S v1.6.0, corrected to them), in our DFT code, 4 runs (53 atoms): 146 to 213 s each on 8 vCPUs (AMD EPYC 9755, Intel Xeon).", "r²SCAN+rVV10 points that relax a cluster, in our DFT code, 3 runs (53 atoms): 70 to 107 s each on 8 vCPUs (AMD EPYC 9755).", "r²SCAN+rVV10 points that relax a cluster (first steps chosen on PET-OMat-S v1.0.0, corrected to them), in our DFT code, 2 runs (53 atoms): 33 to 102 s each on 8 vCPUs (AMD EPYC 9755, Intel Xeon).", "r²SCAN+rVV10 points that relax a cluster (first steps chosen on PET-MAD-S v1.6.0, corrected to them), in our DFT code, 2 runs (53 atoms): 100 to 122 s each on 8 vCPUs (AMD EPYC 9755).", "r²SCAN+rVV10 points that relax a cluster, with the search for lower states, in our DFT code, 2 runs (53 atoms): 275 to 286 s each on 16 vCPUs (Intel Xeon).", "r²SCAN+rVV10 points that relax a cluster, with the search for lower states (first steps chosen on PET-OMat-S v1.0.0, corrected to them), in our DFT code (53 atoms): 449 s on 16 vCPUs (Intel Xeon).", "r²SCAN+rVV10 points that relax a cluster, with the search for lower states (first steps chosen on PET-MAD-S v1.6.0, corrected to them), in our DFT code (53 atoms): 265 s on 16 vCPUs (Intel Xeon).", "PBEsol points that relax a cluster, with the search for lower states (first steps chosen on PET-OMat-S v1.0.0, corrected to them), in our DFT code (53 atoms): 194 s on 16 vCPUs (AMD EPYC 9755).", "rev-vdW-DF2 points that relax a cluster, with the search for lower states (first steps chosen on PET-OMat-S v1.0.0, corrected to them), in our DFT code (53 atoms): 132 s on 16 vCPUs (Intel Xeon).", "r²SCAN+rVV10 single points of a cluster lifted off its slab, with the search for lower states, in our DFT code, 2 runs (5 atoms): 64 to 122 s each on 8 vCPUs (AMD EPYC 9755, Intel Xeon).", "PBEsol points that relax a cluster, with the search for lower states (first steps chosen on PET-MAD-S v1.6.0, corrected to them), in our DFT code (53 atoms): 110 s on 16 vCPUs (Intel Xeon).", "rev-vdW-DF2 points that relax a cluster, with the search for lower states (first steps chosen on PET-MAD-S v1.6.0, corrected to them), in our DFT code (53 atoms): 127 s on 16 vCPUs (Intel Xeon)."]}